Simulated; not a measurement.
{"formula": "Cu2CrS4", "space_group": "Imma", "property": "magnetic ground state among collinear orders", "method": {"name": "r²SCAN", "program": "dft", "known_error": "On metals of V to Ni other than oxides and halides in our tests, it told rightly whether a magnet has a net moment or is an antiferromagnet in 82 of 96, made strong magnets' net moments 14% too large on average, and gave moments to 13 of 22 that have no magnetic order. Its competing phases and elements may have used any of our builds. Put on one zero, their energies agreed within 0.13 meV per atom in nine of ten, but about one magnetic run in fifty ended in another state."}, "notes": ["The moments are spins alone, and a site's is that within a sphere whose radius is about 0.4 of its atom's shortest bond.", "A label such as Cu1 counts that element's sites, in the structure's order.", "Plain r²SCAN's moments in the antiferromagnetic metals that we tested were about right where the measured ones are large, but 1 to 2 μB too high where those are about 2 μB or less. Plain r²SCAN also gives moments, small or large, to many metals that have no magnetic order.", "Without a U, r²SCAN can turn an insulating sulfide or selenide with moments into a metal, as r²SCAN did GaV₄S₈ in our tests, though most such metals had no gap in HSE06 either."], "caution": "Some of these results are doubtful; see the notes after them.", "structure": {"cell": {"a": 6.823, "b": 7.021, "c": 9.766}, "sites": [["Cu", "4a", 0, 0, 0], ["Cu", "4e", 0, 0.25, 0.6269], ["Cr", "4c", 0.25, 0.25, 0.25], ["S", "8h", 0, 0.0163, 0.2443], ["S", "8i", 0.2348, 0.25, 0.0078]], "relaxed_in": "r²SCAN", "starting_structure": "a guess, made by putting other elements into a known structure and scaling its cell"}, "values": {"magnetic_order": "antiferromagnetic", "kind_of_order_is_decided_in_this_method": true, "net_moment_μB_per_formula_unit": 0.0, "site_moments_μB": {"Cu1": [0.2, -0.2], "Cr": [2.54, -2.54], "S1": [0.11, -0.11, 0.02, -0.02], "S2": [0.12, -0.12, 0.03, -0.03]}, "list_of_orders": [{"order": "spins opposed in half of the Cr–Cr pairs at 3.44 Å, half at 6.00 Å and none at 7.01 Å", "energy_meV_per_magnetic_atom": -16.6}, {"order": "the ground state's order (spins opposed in half of the Cr–Cr pairs at 3.44 Å, half at 6.00 Å and all at 7.01 Å)", "energy_meV_per_magnetic_atom": -14.7}, {"order": "spins opposed in none of the Cr–Cr pairs at 3.44 Å, half at 6.00 Å and all at 7.01 Å", "energy_meV_per_magnetic_atom": -14.1}, {"order": "spins opposed in none of the Cr–Cr pairs at 3.44 Å, all at 6.00 Å and none at 7.01 Å", "energy_meV_per_magnetic_atom": -12.6}, {"order": "spins opposed in all of the Cr–Cr pairs at 3.44 Å, none at 6.00 Å and none at 7.01 Å", "energy_meV_per_magnetic_atom": -4.1}, {"order": "parallel spins", "energy_meV_per_magnetic_atom": 0}]}, "ground_state": {"method": "r²SCAN", "program": "dft", "energy_above_hull_meV_per_atom": 83}, "notes_on_the_results": {"notes": ["By their coarse meshes of k-points, the list's energies can be several meV off.", "Spins are opposed in half of the Cr–Cr pairs at 3.41 Å. The spins form (110) layers 2.4 Å apart, two up and two down.", "This is the lowest state found from ten collinear starts. The list's distances and energies, per Cr, are from rougher runs with fewer k-points, on the structure relaxed from parallel spins. With the two compared states relaxed and with the full k-points, this state lies 17.1 meV per Cr below parallel spins. The order that is lowest in the list ends 0.6 meV per Cr above this one. The list leaves out further states, from −3.5 up.", "In its magnetic order, a distortion shifts atoms by up to 0.03 Å, which is averaged out in the structure that is given."]}}